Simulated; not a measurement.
{"series": "Adsorption of ammonia and the methylamines on Si(100)-(2×1), with one OH and one H on each dimer, and every OH on the same side of the row, beyond DFT", "what_changes": "the number of methyl groups", "about": "These values are gathered from the members' own records, and the series may have further members that aren't given here. A pair of members is compared in the methods that have both. The methods disagree on it if two put it in opposite orders, each by more than any stated margin, and it's otherwise too close to tell if one is within that margin. Signs are counted likewise. A percentage is null where the mean size is within the margin. Agreement between methods doesn't show that they're right.", "quantities": [{"quantity": "adsorption energy, in eV", "methods_and_checks": ["Plane-wave PAW DFT, with one adsorbate in a periodic slab's cell. A learned potential proposed the poses, r²SCAN+rVV10 relaxed the best, and the other functionals took its lowest structure, which they relaxed again on metals and left as it was elsewhere, so another form may be lower in them. Each value is for the lowest structure found in which the adsorbate stays whole, counted from the clean slab and the free adsorbate, and is negative for binding. A member that reacted in every start, or in effect in its lowest structure, is missing. Reactions weren't searched for and no barrier was calculated, so a member with no remark on a lower product may be only metastable too. Members can also differ in their cell, as each one's coverage shows, and unlike surfaces in their slab's thickness and in how fully they're ended. The methods beyond DFT are single points on r²SCAN+rVV10's structures. The RPA takes the whole slab and PBEsol's orbitals, and rSE adds renormalised single excitations. A CCSD(T)-corrected value is RPA+rSE's on the slab, or failing that r²SCAN+rVV10's, plus CCSD(T)'s difference from it on a capped cluster."], "members": [{"member": "NH3", "note": "0.8 per nm²; hydrogen-bonded; counted from a metastable form of the clean slab; in r²SCAN+rVV10 its class is unchecked against measurements; in CCSD(T) its class is unchecked against measurements", "CCSD(T)-corrected": -0.65, "RPA+rSE": -0.7, "RPA": -0.56, "r²SCAN+rVV10": -0.72, "rev-vdW-DF2": -0.7, "RPBE-D3": -0.66, "HSE06-D3": -0.71, "ωB97M-V": -0.63}, {"member": "MeNH2", "note": "0.8 per nm²; hydrogen-bonded; counted from a metastable form of the clean slab; in r²SCAN+rVV10 its class is unchecked against measurements; in CCSD(T) its class is unchecked against measurements", "CCSD(T)-corrected": -0.74, "RPA+rSE": -0.79, "RPA": -0.64, "r²SCAN+rVV10": -0.81, "rev-vdW-DF2": -0.8, "RPBE-D3": -0.76, "HSE06-D3": -0.8, "ωB97M-V": -0.72}, {"member": "HNMe2", "note": "0.8 per nm²; hydrogen-bonded; counted from a metastable form of the clean slab; in r²SCAN+rVV10 its class is unchecked against measurements; in CCSD(T) its class is unchecked against measurements", "CCSD(T)-corrected": -0.78, "RPA+rSE": -0.84, "RPA": -0.69, "r²SCAN+rVV10": -0.84, "rev-vdW-DF2": -0.84, "RPBE-D3": -0.78, "HSE06-D3": -0.84, "ωB97M-V": -0.76}], "agreement": {"margin": 0.05, "all methods": {"on_each_member's_sign": {"agree": 3, "disagree": 0}, "on_each_pair's_order": {"agree": 2, "disagree": 0, "too_close_to_tell": 1}}, "RPA+rSE against CCSD(T)-corrected": {"on_each_member's_sign": {"agree": 3, "disagree": 0}, "on_each_pair's_order": {"agree": 2, "disagree": 0, "too_close_to_tell": 1}, "mean_difference": -0.0533, "mean_absolute_difference_as_percent_of_the_mean_size": 7.4, "mean_absolute_difference_in_changes_between_members_as_percent_of_their_mean_size": 7.7}, "RPA against CCSD(T)-corrected": {"on_each_member's_sign": {"agree": 3, "disagree": 0}, "on_each_pair's_order": {"agree": 2, "disagree": 0, "too_close_to_tell": 1}, "mean_difference": 0.0933, "mean_absolute_difference_as_percent_of_the_mean_size": 12.9, "mean_absolute_difference_in_changes_between_members_as_percent_of_their_mean_size": 7.7}, "r²SCAN+rVV10 against CCSD(T)-corrected": {"on_each_member's_sign": {"agree": 3, "disagree": 0}, "on_each_pair's_order": {"agree": 2, "disagree": 0, "too_close_to_tell": 1}, "mean_difference": -0.0667, "mean_absolute_difference_as_percent_of_the_mean_size": 9.2, "mean_absolute_difference_in_changes_between_members_as_percent_of_their_mean_size": 7.7}, "rev-vdW-DF2 against CCSD(T)-corrected": {"on_each_member's_sign": {"agree": 3, "disagree": 0}, "on_each_pair's_order": {"agree": 2, "disagree": 0, "too_close_to_tell": 1}, "mean_difference": -0.0567, "mean_absolute_difference_as_percent_of_the_mean_size": 7.8, "mean_absolute_difference_in_changes_between_members_as_percent_of_their_mean_size": 7.7}, "RPBE-D3 against CCSD(T)-corrected": {"on_each_member's_sign": {"agree": 3, "disagree": 0}, "on_each_pair's_order": {"agree": 2, "disagree": 0, "too_close_to_tell": 1}, "mean_difference": -0.01, "mean_absolute_difference_as_percent_of_the_mean_size": 1.4, "mean_absolute_difference_in_changes_between_members_as_percent_of_their_mean_size": 15.4}, "HSE06-D3 against CCSD(T)-corrected": {"on_each_member's_sign": {"agree": 3, "disagree": 0}, "on_each_pair's_order": {"agree": 2, "disagree": 0, "too_close_to_tell": 1}, "mean_difference": -0.06, "mean_absolute_difference_as_percent_of_the_mean_size": 8.3, "mean_absolute_difference_in_changes_between_members_as_percent_of_their_mean_size": 0.0}, "ωB97M-V against CCSD(T)-corrected": {"on_each_member's_sign": {"agree": 3, "disagree": 0}, "on_each_pair's_order": {"agree": 2, "disagree": 0, "too_close_to_tell": 1}, "mean_difference": 0.02, "mean_absolute_difference_as_percent_of_the_mean_size": 2.8, "mean_absolute_difference_in_changes_between_members_as_percent_of_their_mean_size": 0.0}}}]}